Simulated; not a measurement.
{"series": "Local modes of B on a site of Mg paired with another defect, in rock-salt MgO", "what_changes": "the partner, with the pair's charge", "about": "These values are gathered from the members' own records, and the series may have further members that aren't given here. A pair of members is compared in the methods that have both. The methods disagree on it if two put it in opposite orders, each by more than any stated margin, and it's otherwise too close to tell if one is within that margin. Signs are counted likewise. A percentage is null where the mean size is within the margin. Agreement between methods doesn't show that they're right.", "quantities": [{"quantity": "the harmonic wavenumber of the highest local vibrational mode of the defect's light atoms and their neighbours, in cm⁻¹", "methods_and_checks": ["Plane-wave PAW DFT in VASP, by finite displacements, in cells of 64 to 224 sites. Each method relaxes the defect itself, on one fixed lattice. A mode counts as local only outside the host's phonon bands, so a defect with none may still vibrate faster than one whose mode lies in a gap between them. Another method's value is for the mode that is highest in r²SCAN, though it may not be that method's own highest. It's r²SCAN's value times their ratio, which may be from a smaller cell or fewer k-points. A small v is a vacancy. For modes of heavier atoms, r²SCAN passed a check against 45 measured lines in semiconductors, with none in an oxide. It found no mode for one. Its harmonic values of the rest were 2.0% off on average and 9% at worst, and its changes between defects in one host were 8% off, with the right sign in 269 of the 270 that were over 3%. HSE06 was about 2% off, and PBEsol and RPBE 3 to 4% too low."], "members": [{"member": "B_Mg–v_Mg(-1)", "note": "In r²SCAN it lies 78% above the host's phonon bands. The light atom with the largest share is B (76%), which is nearest to O at 1.39 Å and O at 1.39 Å.", "r²SCAN": 1251.0, "HSE06": 1274.0, "PBEsol": 1239.0, "RPBE": 1234.0}, {"member": "B_Mg–v_O(+1)", "note": "In r²SCAN it lies 42% above the host's phonon bands. The light atom with the largest share is B (67%), which is nearest to O at 1.43 Å and O at 1.43 Å.", "r²SCAN": 1001.0, "HSE06": 1052.0, "PBEsol": 1015.0, "RPBE": 988.0}, {"member": "B_Mg–v_O(+2)", "note": "In r²SCAN it lies 64% above the host's phonon bands. The light atom with the largest share is B (74%), which is nearest to O at 1.40 Å and O at 1.41 Å.", "r²SCAN": 1155.0, "HSE06": 1188.0, "PBEsol": 1140.0, "RPBE": 1130.0}, {"member": "B_Mg–v_O(+3)", "note": "In r²SCAN it lies 67% above the host's phonon bands. The light atom with the largest share is B (74%), which is nearest to O at 1.40 Å and O at 1.41 Å.", "r²SCAN": 1175.0, "HSE06": 1208.0, "PBEsol": 1164.0, "RPBE": 1153.0}, {"member": "B_Mg–v_O(0)", "note": "In r²SCAN it lies 10% above the host's phonon bands. The light atom with the largest share is B (52%), which is nearest to O at 1.52 Å and O at 1.52 Å.", "r²SCAN": 771.0, "HSE06": 813.0, "PBEsol": 766.0, "RPBE": 757.0}, {"member": "B_Mg–Li_Mg(0)", "note": "In r²SCAN it lies 71% above the host's phonon bands. The light atom with the largest share is B (75%), which is nearest to O at 1.40 Å and O at 1.40 Å.", "r²SCAN": 1203.0, "HSE06": 1231.0, "PBEsol": 1191.0, "RPBE": 1183.0}, {"member": "B_Mg–B_Mg(+2)", "note": "In r²SCAN it lies 73% above the host's phonon bands. The light atom with the largest share is B (42%), which is nearest to O at 1.38 Å and O at 1.41 Å.", "r²SCAN": 1217.0, "HSE06": 1247.0, "PBEsol": 1202.0, "RPBE": 1192.0}, {"member": "B_Mg–B_Mg(-1)", "note": "In r²SCAN it lies 103% above the host's phonon bands. The light atom with the largest share is B (47%), which is nearest to O at 1.45 Å and O at 1.51 Å.", "r²SCAN": 1429.0, "HSE06": 1447.0, "PBEsol": 1399.0, "RPBE": 1413.0}, {"member": "B_Mg–B_Mg(0)", "note": "In r²SCAN it lies 91% above the host's phonon bands. The light atom with the largest share is B (48%), which is nearest to O at 1.49 Å and O at 1.60 Å. Its form may be metastable in r²SCAN.", "r²SCAN": 1344.0, "HSE06": 1348.0, "PBEsol": 1306.0, "RPBE": 1323.0}, {"member": "B_Mg–N_O(0)", "note": "In r²SCAN it lies 74% above the host's phonon bands. The light atom with the largest share is B (63%), which is nearest to N at 1.41 Å and O at 1.47 Å.", "r²SCAN": 1224.0, "HSE06": 1241.0, "PBEsol": 1212.0, "RPBE": 1211.0}, {"member": "B_Mg–F_O(+1)", "note": "In r²SCAN it lies 15% above the host's phonon bands. The light atom with the largest share is B (67%), which is nearest to O at 1.53 Å and O at 1.55 Å.", "r²SCAN": 805.0, "HSE06": 831.0, "PBEsol": 816.0, "RPBE": 797.0}, {"member": "B_Mg–F_O(+2)", "note": "In r²SCAN it lies 66% above the host's phonon bands. The light atom with the largest share is B (74%), which is nearest to O at 1.40 Å and O at 1.41 Å.", "r²SCAN": 1167.0, "HSE06": 1198.0, "PBEsol": 1156.0, "RPBE": 1145.0}, {"member": "B_Mg–F_O(-1)", "note": "In r²SCAN it lies 46% above the host's phonon bands. The light atom with the largest share is B (50%), which is nearest to O at 1.42 Å and Mg at 2.24 Å.", "r²SCAN": 1022.0, "HSE06": 1074.0, "PBEsol": 988.0, "RPBE": 967.0}, {"member": "B_Mg–F_O(0)", "note": "In r²SCAN it lies 38% above the host's phonon bands. The light atom with the largest share is B (69%), which is nearest to O at 1.47 Å and O at 1.47 Å.", "r²SCAN": 968.0, "HSE06": 999.0, "PBEsol": 929.0, "RPBE": 922.0}, {"member": "B_Mg–Na_Mg(-1)", "note": "In r²SCAN it lies 13% above the host's phonon bands. The light atom with the largest share is B (62%), which is nearest to O at 1.53 Å and O at 1.53 Å.", "r²SCAN": 793.0, "HSE06": 829.0, "PBEsol": 833.0, "RPBE": 796.0}, {"member": "B_Mg–Na_Mg(0)", "note": "In r²SCAN it lies 69% above the host's phonon bands. The light atom with the largest share is B (75%), which is nearest to O at 1.40 Å and O at 1.40 Å.", "r²SCAN": 1188.0, "HSE06": 1218.0, "PBEsol": 1175.0, "RPBE": 1163.0}, {"member": "Al_Mg–B_Mg(+1)", "note": "In r²SCAN it lies 10% above the host's phonon bands. The light atom with the largest share is B (67%), which is nearest to O at 1.54 Å and O at 1.55 Å.", "r²SCAN": 774.0, "HSE06": 785.0, "RPBE": 721.0}, {"member": "Al_Mg–B_Mg(+2)", "note": "In r²SCAN it lies 65% above the host's phonon bands. The light atom with the largest share is B (74%), which is nearest to O at 1.40 Å and O at 1.40 Å.", "r²SCAN": 1160.0, "HSE06": 1191.0, "PBEsol": 1146.0, "RPBE": 1136.0}, {"member": "B_Mg–Sc_Mg(+1)", "note": "In r²SCAN it lies 11% above the host's phonon bands. The light atom with the largest share is B (67%), which is nearest to O at 1.54 Å and O at 1.54 Å.", "r²SCAN": 780.0, "HSE06": 800.0, "PBEsol": 709.0, "RPBE": 728.0}, {"member": "B_Mg–Sc_Mg(+2)", "note": "In r²SCAN it lies 64% above the host's phonon bands. The light atom with the largest share is B (74%), which is nearest to O at 1.41 Å and O at 1.41 Å.", "r²SCAN": 1151.0, "HSE06": 1184.0, "PBEsol": 1139.0, "RPBE": 1129.0}, {"member": "B_Mg–Sc_Mg(-1)", "note": "In r²SCAN it lies 56% above the host's phonon bands. The light atom with the largest share is B (53%), which is nearest to O at 1.38 Å and Mg at 2.32 Å.", "r²SCAN": 1096.0, "HSE06": 1145.0, "PBEsol": 1062.0, "RPBE": 1040.0}, {"member": "B_Mg–Sc_Mg(0)", "note": "In r²SCAN it lies 26% above the host's phonon bands. The light atom with the largest share is B (61%), which is nearest to O at 1.47 Å and O at 1.50 Å.", "r²SCAN": 885.0, "HSE06": 924.0, "PBEsol": 841.0, "RPBE": 829.0}, {"member": "B_Mg–Ti_Mg(+1)", "note": "In r²SCAN it lies 68% above the host's phonon bands. The light atom with the largest share is B (74%), which is nearest to O at 1.39 Å and O at 1.41 Å.", "r²SCAN": 1178.0, "HSE06": 1205.0, "PBEsol": 1147.0, "RPBE": 1146.0}, {"member": "B_Mg–Ti_Mg(+2)", "note": "In r²SCAN it lies 64% above the host's phonon bands. The light atom with the largest share is B (74%), which is nearest to O at 1.41 Å and O at 1.41 Å.", "r²SCAN": 1156.0, "HSE06": 1187.0, "PBEsol": 1144.0, "RPBE": 1134.0}, {"member": "B_Mg–Ti_Mg(+3)", "note": "In r²SCAN it lies 65% above the host's phonon bands. The light atom with the largest share is B (74%), which is nearest to O at 1.40 Å and O at 1.41 Å.", "r²SCAN": 1160.0, "HSE06": 1192.0, "PBEsol": 1150.0, "RPBE": 1141.0}, {"member": "B_Mg–Ti_Mg(-1)", "note": "In r²SCAN it lies 51% above the host's phonon bands. The light atom with the largest share is B (52%), which is nearest to O at 1.37 Å and Ti at 2.11 Å.", "r²SCAN": 1062.0, "HSE06": 1137.0, "PBEsol": 1014.0, "RPBE": 1000.0}, {"member": "B_Mg–Ga_Mg(+2)", "note": "In r²SCAN it lies 64% above the host's phonon bands. The light atom with the largest share is B (74%), which is nearest to O at 1.41 Å and O at 1.41 Å.", "r²SCAN": 1150.0, "HSE06": 1183.0, "PBEsol": 1139.0, "RPBE": 1127.0}, {"member": "B_Mg–Ga_Mg(0)", "note": "In r²SCAN it lies 78% above the host's phonon bands. The light atom with the largest share is B (66%), which is nearest to O at 1.38 Å and O at 1.38 Å.", "r²SCAN": 1249.0, "HSE06": 1281.0, "PBEsol": 1260.0, "RPBE": 1247.0}], "agreement": {"margin": 10.0, "all methods": {"on_each_member's_sign": {"agree": 28, "disagree": 0}, "on_each_pair's_order": {"agree": 337, "disagree": 2, "too_close_to_tell": 39}}, "HSE06 against r²SCAN": {"on_each_member's_sign": {"agree": 28, "disagree": 0}, "on_each_pair's_order": {"agree": 347, "disagree": 0, "too_close_to_tell": 31}, "mean_difference": 32.1, "mean_absolute_difference_as_percent_of_the_mean_size": 2.9, "mean_absolute_difference_in_changes_between_members_as_percent_of_their_mean_size": 7.2}, "RPBE against r²SCAN": {"on_each_member's_sign": {"agree": 28, "disagree": 0}, "on_each_pair's_order": {"agree": 346, "disagree": 1, "too_close_to_tell": 31}, "mean_difference": -27.2, "mean_absolute_difference_as_percent_of_the_mean_size": 2.5, "mean_absolute_difference_in_changes_between_members_as_percent_of_their_mean_size": 9.7}, "PBEsol against r²SCAN": {"on_each_member's_sign": {"agree": 27, "disagree": 0}, "on_each_pair's_order": {"agree": 317, "disagree": 2, "too_close_to_tell": 32}, "mean_difference": -17.0, "mean_absolute_difference_as_percent_of_the_mean_size": 2.1, "mean_absolute_difference_in_changes_between_members_as_percent_of_their_mean_size": 12.6}}}]}